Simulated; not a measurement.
{"material": "Pm-3m ScAl₃(110) on Pbcn Rh₂S₃(100)", "family": "metals on semiconductors and insulators", "design": {"substrate": "Rh2S3", "film": "ScAl3", "fit": 1}, "method": "One abrupt interface between two stoichiometric slabs in vacuum, at 0 K, with the film strained to the substrate. Indices are on the axes of each space group's standard setting. Each crystal was relaxed beforehand in r²SCAN+rVV10 in VASP. The learned potential PET-MAD ranked its faces and endings, and with D3 chose the arrangement, and but for magnetic metals and some other magnets set the film's thinning and inner displacements and each slab's far face, which DFT holds as they are. r²SCAN+rVV10 in our DFT code (PAW, 480 eV, dipole correction) relaxed up to 6 Å on each side of the interface, and the same atoms of each slab alone, for up to three pairs of endings. The values are those of the pair with the highest work of separation less the cost of its two cuts, which is the potential's less what the bare slabs gain in DFT. Band edges are those of the unstrained bulk crystals in HSE06, plus any spin–orbit shift from r²SCAN in VASP, lined up by the atoms' potentials in each slab's middle, and followed to the interface along any field there.", "check_against_measurements": {"summary": "The barriers were compared with published measurements on 249 pairs, whatever face was measured and with a pair's two barriers related by its measured gap, and were 0.45 eV off for electrons and 0.53 for holes (root mean square), with the largest misses on wide gaps. Their differences between two substrates under one metal beat predicting none, though for electrons only narrowly without the gaps of over 5 eV, but those between two metals on one substrate didn't: they were 0.44 eV off against 0.38, though 70% of those measured at 0.2 eV or more had the right sign. The works were compared with those of 62 pairs, mostly from liquid drops on ceramics or glass and then raised by 28% (the median by which the solid metals' calculated surface energies exceed their liquids' measured surface tensions), and were 0.76 J/m² too high on average, most of all on nitrides, SiC and diamond, and their differences were worse than predicting none (1.04 against 0.54 J/m²). The dipole is unchecked. Where two metals' barriers were calculated to differ by 0.65 eV or more, the measured difference was typically a third of that, so a ranking of metals is the calculation's, and may not hold in real contacts. The 25 electron barriers that were calculated at 0.6 eV or less, with 1.5 eV or more for holes, were 0.5 eV too low on average. About a fifth of the library was added after this comparison: most of its magnets, ordered alloys and semimetals, every crystal of over 24 atoms, and those with Pr, Nd or a noble gas. Eleven electron barriers with those metals, seven of them Cr's, were then 0.77 eV off, or 0.43 without Cr on BN, which was 2.2 eV too low. Three more were stopped unfinished.", "properties": {"electron barrier": {"bar": "missed, with an error in a change of substrate of 0.63 eV, against a bar of 0.40 and 1.31 for predicting no change", "least_change_taken_as_resolved": "0.65 eV"}, "hole barrier": {"bar": "missed, with an error in a change of substrate of 0.80 eV, against a bar of 0.40 and 1.71 for predicting no change", "least_change_taken_as_resolved": "0.8 eV"}}, "failed": {"a barrier's change between two metals on one substrate": "an error of 0.44 eV, against a bar of 0.40 and 0.38 for predicting no change", "work of separation": "an error in a change of 1.04 J/m², against a bar of 0.45 and 0.54 for predicting no change"}}, "known_limit": "Against measurements of liquid metals on crystals with a gap, this method's works of separation did worse than predicting no change. They are those of ideal, clean faces, and can be many times the measured ones, above all on diamond, SiC and nitrides.", "warnings": ["Nothing tests how far the two crystals would react in time, or whether this interface could be grown. Other faces, endings or oxygen contents can give very different values."], "substrate": {"formula": "Rh2S3", "space_group": "Pbcn", "lattice_lengths_A": [8.486, 5.989, 6.145], "face": "(100)", "cells_in_the_ending": 1, "outer_planes_before_relaxing": "S₂, Rh₂ at 0.4 Å, S₂ at 1.3 Å, Rh₂ at 2.2 Å", "on_the_relaxed_bare_face": "each element's outermost atom lies at a depth of 0.0 Å for S and 0.5 Å for Rh", "hse06_gap_eV": 1.14, "r2scan_rvv10_gap_without_spin_orbit_coupling_eV": 0.46, "spin_orbit_coupling_included": true, "bare_ionisation_energy_eV": 5.7, "bare_electron_affinity_eV": 4.55}, "film": {"formula": "ScAl3", "space_group": "Pm-3m", "lattice_lengths_A": [4.079, 4.079, 4.079], "face": "(110)", "cells_in_the_ending": 1, "outer_planes_before_relaxing": "ScAl, Al₂ at 1.4 Å, ScAl at 2.9 Å", "on_the_relaxed_bare_face": "each element's outermost atom lies at a depth of 0.0 Å for Sc and 0.0 Å for Al", "note": "The lattice lengths are the unstrained crystal's, and the bare levels the strained film's.", "bare_work_function_eV": 3.66}, "fit": "3 cells of ScAl₃(110) on 2 of Rh₂S₃(100), with [1-10] along [010], in 73.6 Å² and 168 atoms; the film is strained by +3.8% and +0.4% in the plane and −0.6% along its normal", "values": {"electron_barrier_eV": 0.47, "hole_barrier_eV": 0.67, "work_of_separation_J_per_m2": 2.3, "shortest_distance_across_A": 2.27, "interface_dipole_eV": -1.36}, "standard_errors": {}, "definitions": {"electron_barrier_eV": "The substrate's conduction edge less the Fermi level.", "hole_barrier_eV": "The Fermi level less the substrate's valence edge.", "work_of_separation_J_per_m2": "The energy to part the interface into two relaxed slabs, with the film still strained.", "shortest_distance_across_A": "The shortest distance between an atom of the substrate and one of the film.", "interface_dipole_eV": "How far joining raises the film's levels against the substrate's, from where a common vacuum level puts them."}, "search": ["the learned potential PET-MAD, with D3's dispersion, relaxed 32 placings of 2 pairs of endings, and has a work of separation of 2.63 J/m² for this one", "Rh₂S₃ ends, before relaxing and in one cell of its face, in S₂, Rh₂ at 0.4 Å, S₂ at 1.3 Å, Rh₂ at 2.2 Å", "ScAl₃ ends, before relaxing and in one cell of its face, in ScAl, Al₂ at 1.4 Å, ScAl at 2.9 Å"], "other_endings": ["in the same DFT with ScAl₃ ending in Al₂, ScAl at 1.4 Å, Al₂ at 2.9 Å, which ranks 0.34 J/m² behind: electron barrier 0.47 eV, hole barrier 0.68 eV, dipole −0.94 eV and work of separation 1.96 J/m², with a bare work function of 4.07 eV for ScAl₃ and Al–S nearest across (its joined cell's furthest atom, of Al, moved 1.52 Å; less sure, for a rearranged joined cell)"], "bonding": "shortest distance across 2.27 Å (Al–S, the film's atom first); contacts within 1.17 times their covalent radii and 0.7 Å of both atoms' shortest: Al–S 5.4 per nm² at 2.27–2.50 Å, Al–Rh 4.1 per nm² at 2.48–2.92 Å, Sc–S 8.2 per nm² at 2.58–3.00 Å, Sc–Rh 8.2 per nm² at 2.67–3.31 Å", "structure": {"cell_A": [[5.989, 0.0, 0.0], [0.0, 12.289, 0.0], [0.0, 0.0, 50.4]], "symbols": "S S Rh Rh S S Rh Rh S S S S Rh Rh S S Rh Rh S S S S Rh Rh S S Rh Rh S S S S Rh Rh S S Rh Rh S S S S Rh Rh S S Rh Rh S S S S Rh Rh S S Rh Rh S S S S Rh Rh S S Rh Rh S S S S Rh Rh S S Rh Rh S S S S Rh Rh S S Rh Rh S S S S Rh Rh S S Rh Rh S S S S Rh Rh S S Rh Rh S S S S Rh Rh S S Rh Rh S S Al Al Sc Al Al Al Sc Al Al Al Sc Al Al Al Sc Al Al Al Sc Al Al Al Sc Al Al Al Sc Al Al Al Sc Al Al Al Sc Al Al Al Sc Al Al Al Sc Al Al Al Sc Al", "substrate_atoms": 120, "positions_from_the_learned_potential_A": [[3.63, 0.63, 7.5], [2.35, 3.71, 7.49], [4.38, 2.78, 8.01], [1.6, 5.85, 8.01], [0.33, 1.49, 8.73], [5.65, 4.56, 8.73], [1.5, 3.26, 9.7], [4.49, 0.19, 9.7], [2.37, 5.47, 10.12], [3.62, 2.39, 10.12], [0.65, 2.42, 11.73], [5.33, 5.49, 11.73], [1.48, 0.2, 12.11], [4.51, 3.27, 12.11], [2.71, 4.61, 13.02], [3.28, 1.54, 13.02], [4.5, 5.94, 13.92], [1.49, 2.87, 13.92], [5.34, 3.73, 14.31], [0.65, 0.65, 14.31], [3.65, 0.65, 15.97], [2.34, 3.73, 15.97], [4.48, 2.87, 16.36], [1.51, 5.94, 16.36], [0.29, 1.54, 17.26], [5.7, 4.61, 17.26], [1.51, 3.27, 18.17], [4.48, 0.2, 18.17], [2.34, 5.49, 18.55], [3.65, 2.42, 18.55], [0.65, 2.42, 20.22], [5.34, 5.49, 20.22], [1.49, 0.2, 20.6], [4.5, 3.27, 20.6], [2.71, 4.61, 21.5], [3.28, 1.54, 21.5], [4.5, 5.94, 22.41], [1.49, 2.87, 22.41], [5.34, 3.73, 22.79], [0.65, 0.65, 22.79], [3.65, 0.65, 24.46], [2.34, 3.73, 24.46], [4.48, 2.87, 24.84], [1.51, 5.94, 24.84], [0.29, 1.54, 25.75], [5.7, 4.61, 25.75], [1.51, 3.26, 26.65], [4.48, 0.18, 26.65], [2.33, 5.49, 27.06], [3.65, 2.41, 27.04], [0.66, 2.39, 28.63], [5.31, 5.49, 28.68], [1.47, 0.18, 29.07], [4.51, 3.23, 29.05], [2.69, 4.53, 30.1], [3.31, 1.46, 30.06], [4.48, 5.85, 31.09], [1.47, 2.71, 30.98], [5.3, 3.69, 31.24], [0.7, 0.54, 31.4], [3.63, 6.78, 7.5], [2.35, 9.86, 7.49], [4.38, 8.92, 8.01], [1.6, 12.0, 8.01], [0.33, 7.63, 8.73], [5.65, 10.7, 8.73], [1.5, 9.41, 9.7], [4.49, 6.33, 9.7], [2.37, 11.61, 10.12], [3.62, 8.54, 10.12], [0.65, 8.56, 11.73], [5.33, 11.63, 11.73], [1.48, 6.34, 12.11], [4.51, 9.41, 12.11], [2.71, 10.75, 13.02], [3.28, 7.68, 13.02], [4.5, 12.09, 13.92], [1.49, 9.02, 13.92], [5.34, 9.87, 14.31], [0.65, 6.8, 14.31], [3.65, 6.8, 15.97], [2.34, 9.87, 15.97], [4.48, 9.02, 16.36], [1.51, 12.09, 16.36], [0.29, 7.68, 17.26], [5.7, 10.75, 17.26], [1.51, 9.42, 18.17], [4.48, 6.35, 18.17], [2.34, 11.63, 18.55], [3.65, 8.56, 18.55], [0.65, 8.56, 20.22], [5.34, 11.63, 20.22], [1.49, 6.35, 20.6], [4.5, 9.42, 20.6], [2.71, 10.75, 21.5], [3.28, 7.68, 21.5], [4.5, 12.09, 22.41], [1.49, 9.02, 22.41], [5.34, 9.87, 22.79], [0.65, 6.8, 22.79], [3.65, 6.8, 24.46], [2.34, 9.87, 24.46], [4.48, 9.02, 24.84], [1.51, 12.09, 24.84], [0.29, 7.68, 25.75], [5.7, 10.75, 25.75], [1.51, 9.41, 26.67], [4.48, 6.34, 26.67], [2.33, 11.64, 27.05], [3.67, 8.57, 27.07], [0.68, 8.56, 28.68], [5.34, 11.61, 28.63], [1.48, 6.32, 29.09], [4.54, 9.41, 29.12], [2.67, 10.69, 30.05], [3.33, 7.62, 30.1], [4.51, 11.95, 30.91], [1.52, 8.92, 30.98], [5.37, 9.75, 31.41], [0.75, 6.66, 31.33], [4.23, 1.27, 42.91], [1.44, 1.27, 42.9], [5.83, 11.51, 41.55], [2.84, 11.51, 41.74], [1.35, 1.27, 40.13], [4.33, 1.27, 40.13], [2.84, 11.51, 38.7], [5.83, 11.51, 38.69], [4.3, 1.26, 37.22], [1.36, 1.27, 37.25], [5.82, 11.48, 35.84], [2.81, 11.51, 35.8], [1.48, 1.24, 34.48], [4.24, 1.22, 34.4], [2.57, 11.43, 32.68], [5.58, 11.51, 33.11], [4.23, 5.37, 42.91], [1.44, 5.37, 42.9], [5.83, 3.32, 41.55], [2.84, 3.32, 41.74], [1.35, 5.36, 40.13], [4.33, 5.36, 40.13], [2.84, 3.31, 38.7], [5.83, 3.32, 38.69], [4.33, 5.38, 37.24], [1.35, 5.37, 37.25], [5.82, 3.31, 35.84], [2.86, 3.33, 35.79], [1.44, 5.35, 34.47], [4.36, 5.47, 34.38], [3.25, 3.46, 32.76], [0.34, 3.26, 33.19], [4.23, 9.46, 42.91], [1.44, 9.46, 42.9], [5.83, 7.41, 41.55], [2.84, 7.41, 41.74], [1.35, 9.46, 40.13], [4.33, 9.46, 40.13], [2.84, 7.41, 38.7], [5.83, 7.41, 38.69], [4.3, 9.46, 37.25], [1.35, 9.46, 37.24], [5.84, 7.45, 35.8], [2.83, 7.41, 35.82], [1.35, 9.45, 34.35], [4.13, 9.48, 34.45], [2.71, 7.34, 32.85], [5.59, 7.69, 33.0]], "relaxed_positions_A": [[3.63, 0.63, 7.5], [2.35, 3.71, 7.49], [4.38, 2.78, 8.01], [1.6, 5.85, 8.01], [0.33, 1.49, 8.73], [5.65, 4.56, 8.73], [1.5, 3.26, 9.7], [4.49, 0.19, 9.7], [2.37, 5.47, 10.12], [3.62, 2.39, 10.12], [0.65, 2.42, 11.73], [5.33, 5.49, 11.73], [1.48, 0.2, 12.11], [4.51, 3.27, 12.11], [2.71, 4.61, 13.02], [3.28, 1.54, 13.02], [4.5, 5.94, 13.92], [1.49, 2.87, 13.92], [5.34, 3.73, 14.31], [0.65, 0.65, 14.31], [3.65, 0.65, 15.97], [2.34, 3.73, 15.97], [4.48, 2.87, 16.36], [1.51, 5.94, 16.36], [0.29, 1.54, 17.26], [5.7, 4.61, 17.26], [1.51, 3.27, 18.17], [4.48, 0.2, 18.17], [2.34, 5.49, 18.55], [3.65, 2.42, 18.55], [0.65, 2.42, 20.22], [5.34, 5.49, 20.22], [1.49, 0.2, 20.6], [4.5, 3.27, 20.6], [2.71, 4.61, 21.5], [3.28, 1.54, 21.5], [4.5, 5.94, 22.41], [1.49, 2.87, 22.41], [5.34, 3.73, 22.79], [0.65, 0.65, 22.79], [3.65, 0.65, 24.46], [2.34, 3.73, 24.46], [4.48, 2.87, 24.84], [1.51, 5.94, 24.84], [0.29, 1.54, 25.75], [5.7, 4.61, 25.75], [1.5, 3.26, 26.64], [4.49, 0.19, 26.64], [2.34, 5.48, 27.07], [3.64, 2.4, 27.06], [0.65, 2.4, 28.64], [5.31, 5.51, 28.69], [1.48, 0.18, 29.1], [4.5, 3.25, 29.09], [2.66, 4.55, 30.12], [3.31, 1.47, 30.1], [4.47, 5.86, 31.1], [1.46, 2.75, 30.99], [5.27, 3.71, 31.29], [0.7, 0.57, 31.38], [3.63, 6.78, 7.5], [2.35, 9.86, 7.49], [4.38, 8.92, 8.01], [1.6, 12.0, 8.01], [0.33, 7.63, 8.73], [5.65, 10.7, 8.73], [1.5, 9.41, 9.7], [4.49, 6.33, 9.7], [2.37, 11.61, 10.12], [3.62, 8.54, 10.12], [0.65, 8.56, 11.73], [5.33, 11.63, 11.73], [1.48, 6.34, 12.11], [4.51, 9.41, 12.11], [2.71, 10.75, 13.02], [3.28, 7.68, 13.02], [4.5, 12.09, 13.92], [1.49, 9.02, 13.92], [5.34, 9.87, 14.31], [0.65, 6.8, 14.31], [3.65, 6.8, 15.97], [2.34, 9.87, 15.97], [4.48, 9.02, 16.36], [1.51, 12.09, 16.36], [0.29, 7.68, 17.26], [5.7, 10.75, 17.26], [1.51, 9.42, 18.17], [4.48, 6.35, 18.17], [2.34, 11.63, 18.55], [3.65, 8.56, 18.55], [0.65, 8.56, 20.22], [5.34, 11.63, 20.22], [1.49, 6.35, 20.6], [4.5, 9.42, 20.6], [2.71, 10.75, 21.5], [3.28, 7.68, 21.5], [4.5, 12.09, 22.41], [1.49, 9.02, 22.41], [5.34, 9.87, 22.79], [0.65, 6.8, 22.79], [3.65, 6.8, 24.46], [2.34, 9.87, 24.46], [4.48, 9.02, 24.84], [1.51, 12.09, 24.84], [0.29, 7.68, 25.75], [5.7, 10.75, 25.75], [1.51, 9.41, 26.65], [4.48, 6.35, 26.66], [2.35, 11.62, 27.06], [3.65, 8.56, 27.08], [0.68, 8.57, 28.67], [5.34, 11.61, 28.63], [1.47, 6.35, 29.1], [4.52, 9.4, 29.13], [2.68, 10.71, 30.11], [3.32, 7.63, 30.12], [4.54, 11.96, 30.92], [1.51, 8.93, 30.98], [5.4, 9.77, 31.39], [0.73, 6.69, 31.35], [4.23, 1.3, 42.98], [1.43, 1.3, 42.98], [5.82, 11.54, 41.62], [2.83, 11.54, 41.81], [1.34, 1.3, 40.21], [4.32, 1.3, 40.21], [2.83, 11.54, 38.77], [5.83, 11.54, 38.76], [4.29, 1.29, 37.27], [1.35, 1.3, 37.31], [5.84, 11.51, 35.88], [2.82, 11.53, 35.87], [1.5, 1.28, 34.58], [4.29, 1.28, 34.45], [2.58, 11.52, 32.76], [5.56, 11.54, 33.14], [4.23, 5.4, 42.98], [1.43, 5.4, 42.98], [5.82, 3.35, 41.62], [2.83, 3.35, 41.81], [1.34, 5.39, 40.21], [4.32, 5.39, 40.21], [2.83, 3.35, 38.77], [5.83, 3.35, 38.76], [4.31, 5.42, 37.3], [1.35, 5.4, 37.29], [5.81, 3.35, 35.9], [2.86, 3.37, 35.87], [1.41, 5.37, 34.5], [4.36, 5.49, 34.43], [3.24, 3.45, 32.85], [0.34, 3.22, 33.24], [4.23, 9.49, 42.98], [1.43, 9.49, 42.98], [5.82, 7.44, 41.62], [2.83, 7.44, 41.81], [1.34, 9.49, 40.21], [4.32, 9.49, 40.21], [2.83, 7.44, 38.77], [5.83, 7.44, 38.76], [4.3, 9.49, 37.29], [1.35, 9.49, 37.3], [5.83, 7.48, 35.85], [2.82, 7.43, 35.88], [1.35, 9.49, 34.4], [4.13, 9.51, 34.49], [2.68, 7.37, 32.91], [5.6, 7.69, 33.07]], "largest_force_eV_per_A": 0.026}, "run_times": ["structure search with the learned potential PET-MAD and D3 (168 atoms): 297 s on 16 vCPUs (AMD EPYC).", "r²SCAN+rVV10 potentials and edges of a bulk crystal in our DFT code (20 atoms): 7 s on 16 vCPUs (AMD EPYC).", "HSE06 band edges of a bulk crystal in our DFT code (20 atoms): 10 s on 60 vCPUs (AMD EPYC).", "r²SCAN+rVV10 relaxation of a slab in our DFT code, 5 runs (48 to 168 atoms): 36 to 752 s each on 16 vCPUs (AMD EPYC).", "r²SCAN+rVV10 single point of a slab in our DFT code, 2 runs (168 atoms): 289 to 376 s each on 60 vCPUs (Intel Xeon).", "r²SCAN+rVV10 single point of a slab in our DFT code, 3 runs (48 to 120 atoms): 22 to 271 s each on 16 vCPUs (AMD EPYC)."]}